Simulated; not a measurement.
{"film": "amorphous In–Ga–Zn oxide (In:Ga:Zn = 3:2:1)", "defect": "one added Cl", "method": "Plane-wave PAW DFT in our DFT code, at the one k-point (¼, ¼, ¼) and at the film's own fixed lattice. r²SCAN found the structures, with the middle of a smooth cutoff at 330 eV in the searches and then at 540 eV. HSE06, DD-PBE0 and HISS are single points at those structures, at 510 eV. DD-PBE0 has 1/ε∞ = 0.267 of exact exchange, by the film's calculated ε∞, and HISS is a double range-separated hybrid. An even number of electrons was relaxed without spin, and then tested for a lower magnetic state in r²SCAN, but not in the hybrids. \"HSE06, relaxed\" is no single point, but has each structure converged again in HSE06. At each charge DFT relaxed starting structures about the site. Where a first round of those gave a form of the wanted sort, with an even number of electrons, a learned potential proposed more. The lowest form of that sort was taken, which needn't be the lowest in the cell. Where hops were searched, it then settled, step by step, into any lower minimum that it reaches with its charge kept, either over less than 0.2 eV or, if that minimum is no hop away, by a way no higher than its lowest hop. The film wasn't annealed about it. Only the ion Cl⁻ was searched, between the film's atoms or in the place of an O that it pushes out. The first starts lay within about 3.5 Å of the chosen O, and were followed wherever they relaxed to. A hop moves the defect by over 1.5 Å, or changes which anions are bonded to each other. It keeps its charge all the way, and in r²SCAN has a barrier back of at least 0.15 eV. Ways on which the charge leaves for a band weren't aimed at, and don't count. A move of under 2.5 Å counts only if the ion both loses a metal and gains one. Changing places with an O was hardly searched. A hop may only cross the void that it's in, and leaving that can take several times as much, so the lowest doesn't show how mobile it is. A hop's barrier is r²SCAN's highest saddle over the start, with no zero-point energy or correction for images. Where it has several, those within 0.1 eV of that one were tested too, and some lower ones, as where its prefactor is large. Its rate adds the waiting time over any of them that lengthens the wait by a quarter or more in some method. An untested one may still be the slowest. A rate is along that one way, and counts no time in any minimum but the start. A hop's end may fall further. A single hop may be undone, so these aren't the activation energies of diffusion. Rates are from harmonic transition-state theory with quantum modes and no thermal expansion, times Skodje and Truhlar's tunnelling factor for a parabolic barrier. A prefactor is one saddle's rate divided by exp(−barrier/kT), so it includes the zero-point energy, which the barrier leaves out. Every method's rate has r²SCAN's prefactor, in which any other mode within 15 cm⁻¹ of zero counts as 15. A hop is a site's lowest of its sort in r²SCAN, even where the defect would sooner ionise. A site has no value where none of that sort was converged, and may have none where its search suggests a lower one, so those that have one needn't be typical. Nor has it one in a method in which the hop is shallow, with a filled level at its start or a counted saddle over the conduction edge or within 0.3 eV of it. Of a site's hops that end with the same sort of bonds among anions, only the lowest counts, and none does where a lower way was left unjoined. Two sites that lead to one form and hop count once. Each quantity is over the sites that have it in all the methods shown, if there are at least four, and a method that lacks over a fifth of its sites isn't shown. Any groups are by the metals about the defect's anion at the start.", "film's_making": "The film is modelled by 8 cubic, periodic and stoichiometric cells of 174 atoms, with no surface and no hydrogen of their own. A learned potential cooled each from a melt, at 10 K/ps from 1,900 to 700 K, at no pressure. r²SCAN relaxed the cells to zero pressure, though a cube keeps a shear stress of about 1 GPa, and aged them: it put a vacancy (neutral, and +2) or a proton at each O, or a hydride beside each metal atom, relaxed, undid that and relaxed again, and kept any form that was over 0.04 eV lower with no O–O or metal–metal bond. A wider search can still find lower ones. A sputtered or ALD film isn't made so, and its structure may differ.", "known_errors": {"hops": "At 14 sites of seven such defects in two compositions, r²SCAN's search was repeated with about twice the starts and paths. Two, of F and Cl in an O's place, found lower starts and hadn't ended. Of the others' 14 lowest barriers, eight stayed within 0.05 eV, and six fell, by 3 to 23%, so a lower hop is often missed. Converged again in cells four times as large, in r²SCAN at the lower cutoff, 13 barriers moved by 0.06 eV (root mean square; 4% of their mean), and one of them by about 20%. Another, which moves 26 atoms, didn't converge there. At the same structures, 94 r²SCAN barriers, none of them O₂'s, differed in VASP by 0.05 eV (root mean square; 4% of their mean), and the oxide ion's by 9%. Against the RPA at the same structures, 131 barriers of F, Cl, N₂ and the oxide ion differed by 8% in r²SCAN, 4% in HSE06, 5% in DD-PBE0 and 14% in HISS (root mean squares, over their mean of 1.3 eV). These defects' prefactors weren't tested, and nor was the harmonic approximation."}, "lab_check": {"hops": "We know of no measured barrier or rate that is surely this defect's, so these values are unchecked."}, "density_g/cm³": 6.15, "sites": "8 in 8 cells, each an O that was chosen at random, apart from its cell's others", "sites_at_which_a_hop_was_found,_by_charge": {"−1": 8}, "the barrier of the lowest hop found at charge −1 (Cl moves to another place), in eV": {"sites": 8, "mean": {"r²SCAN": 1.28, "HSE06": 1.32, "DD-PBE0": 1.32, "HISS": 1.41, "HSE06, relaxed": 1.32}, "standard_deviation": {"r²SCAN": 0.58, "HSE06": 0.6, "DD-PBE0": 0.6, "HISS": 0.65, "HSE06, relaxed": 0.6}, "least": {"r²SCAN": 0.46, "HSE06": 0.42, "DD-PBE0": 0.42, "HISS": 0.41, "HSE06, relaxed": 0.45}, "most": {"r²SCAN": 2.04, "HSE06": 2.19, "DD-PBE0": 2.21, "HISS": 2.41, "HSE06, relaxed": 2.18}}, "log10 of the rate per second of the lowest hop found at charge −1 (Cl moves to another place), at 100 °C": {"sites": 8, "mean": {"r²SCAN": -4.5, "HSE06": -5.0, "DD-PBE0": -5.1, "HISS": -6.3, "HSE06, relaxed": -5.1}, "standard_deviation": {"r²SCAN": 7.5, "HSE06": 7.7, "DD-PBE0": 7.7, "HISS": 8.2, "HSE06, relaxed": 7.8}}, "log10 of the rate per second of the lowest hop found at charge −1 (Cl moves to another place), at 250 °C": {"sites": 8, "mean": {"r²SCAN": 0.4, "HSE06": 0.1, "DD-PBE0": 0.0, "HISS": -0.9, "HSE06, relaxed": 0.0}, "standard_deviation": {"r²SCAN": 5.3, "HSE06": 5.4, "DD-PBE0": 5.4, "HISS": 5.7, "HSE06, relaxed": 5.4}}, "log10 of the rate per second of the lowest hop found at charge −1 (Cl moves to another place), at 400 °C": {"sites": 8, "mean": {"r²SCAN": 3.1, "HSE06": 2.9, "DD-PBE0": 2.8, "HISS": 2.1, "HSE06, relaxed": 2.8}, "standard_deviation": {"r²SCAN": 4.1, "HSE06": 4.1, "DD-PBE0": 4.1, "HISS": 4.3, "HSE06, relaxed": 4.1}}}